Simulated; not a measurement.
{"material": "amorphous Si₆₂Al₃₈ oxide", "family": "silicate, aluminate and oxynitride glasses", "design": {"Al": 38, "Mg": 0, "Sr": 0, "La": 0, "Y": 0, "Sc": 0, "Ta": 0, "Ti": 0, "nitrogen": 0}, "nominal_atomic_percent": {"Si": 22.06, "Al": 13.52, "O": 64.41}, "method": "One small cell of this glass, which a learned potential quenched from the melt. r²SCAN in the DFT code relaxed the atoms without spin, in a cell whose volume the potential had set, and HSE06 was run on the result. A gap lies between a cell's highest filled and lowest empty levels at Γ, so tail and defect states count. The formation energy is from the elements' crystals and O₂ and N₂ molecules, with no correction. The quench is many orders of magnitude faster than any real melt's, and the glass has no hydrogen or pores, so a deposited film may be denser or lighter. This composition may crystallise or unmix when it is really melted.", "check_against_measurements": "None of these values has been checked against measurements.", "atoms_in_the_cell": {"Al": 10, "O": 51, "Si": 18}, "shows_crystalline_order": false, "formation_energy_ev_per_atom": -2.956, "r2scan_gap_ev": 4.713, "hse06_gap_ev": 5.845, "relaxation": {"converged": true, "steps": 6, "energy_change_ev": -0.09, "largest_force_left_ev_per_angstrom": 0.026}, "structure_from_the_learned_potential": {"cubic_cell_side_angstrom": 10.377, "positions_angstrom": {"Al": [[1.608, 9.475, 0.828], [7.549, 0.091, 2.618], [5.115, 10.056, 6.91], [4.391, 0.29, 1.658], [2.001, 10.23, 5.84], [7.924, 0.231, 5.309], [7.879, 8.443, 7.717], [4.033, 7.666, 0.814], [4.824, 10.22, 4.264], [6.405, 5.655, 4.619]], "O": [[3.711, 10.294, 5.837], [0.186, 2.722, 5.969], [6.037, 8.554, 7.586], [8.075, 1.41, 3.785], [7.2, 4.427, 8.521], [6.951, 1.606, 9.559], [5.848, 4.388, 5.717], [7.454, 6.925, 5.005], [8.842, 4.724, 6.613], [4.503, 6.042, 4.653], [6.653, 5.309, 2.985], [4.943, 3.319, 9.01], [5.393, 8.104, 10.158], [2.897, 6.831, 10.165], [3.313, 4.983, 6.706], [0.809, 8.564, 2.079], [4.215, 6.707, 2.206], [8.27, 9.681, 8.879], [6.053, 4.787, 0.477], [1.258, 9.524, 4.509], [8.669, 1.103, 6.574], [4.937, 0.807, 8.144], [0.945, 0.501, 6.981], [3.84, 1.094, 3.259], [1.431, 0.804, 1.002], [1.542, 6.697, 7.821], [9.173, 3.956, 4.156], [7.676, 3.198, 1.985], [4.622, 1.33, 0.349], [0.849, 5.164, 5.774], [3.578, 3.434, 4.594], [2.328, 2.954, 2.322], [5.833, 10.276, 2.615], [4.42, 8.557, 4.083], [1.408, 8.848, 9.569], [9.969, 7.519, 4.232], [2.176, 7.126, 3.903], [9.63, 4.809, 9.176], [8.27, 6.847, 8.15], [8.112, 9.337, 3.833], [5.021, 3.29, 2.395], [8.533, 8.931, 6.152], [3.628, 8.199, 8.104], [3.382, 9.288, 1.251], [6.155, 0.084, 5.487], [0.813, 3.286, 0.266], [5.226, 6.036, 8.562], [10.14, 2.268, 2.423], [9.996, 2.205, 8.557], [8.253, 0.198, 1.05], [1.492, 4.054, 8.186]], "Si": [[2.266, 7.653, 8.933], [5.089, 7.646, 8.646], [8.487, 5.27, 8.107], [7.923, 0.413, 9.907], [4.274, 4.594, 5.499], [0.965, 8.205, 3.626], [6.333, 4.167, 1.941], [8.783, 2.766, 3.105], [9.945, 4.164, 5.588], [5.292, 1.767, 9.35], [10.119, 1.571, 7.039], [1.782, 5.245, 7.124], [8.548, 8.036, 4.75], [0.297, 3.575, 9.163], [1.093, 2.277, 1.492], [3.691, 2.749, 3.13], [5.807, 4.667, 9.255], [3.785, 7.173, 3.663]]}}, "structure_relaxed_by_dft": {"cubic_cell_side_angstrom": 10.377, "positions_angstrom": {"Al": [[1.601, 9.475, 0.822], [7.549, 0.075, 2.626], [5.091, 10.025, 6.927], [4.359, 0.293, 1.663], [1.987, 10.226, 5.838], [7.93, 0.226, 5.324], [7.872, 8.408, 7.702], [4.052, 7.668, 0.801], [4.826, 10.233, 4.277], [6.405, 5.658, 4.611]], "O": [[3.701, 10.314, 5.844], [0.217, 2.705, 5.946], [6.038, 8.523, 7.567], [8.105, 1.391, 3.78], [7.23, 4.398, 8.555], [6.915, 1.566, 9.625], [5.835, 4.383, 5.692], [7.461, 6.915, 5.044], [8.869, 4.684, 6.638], [4.512, 6.048, 4.617], [6.675, 5.34, 2.973], [4.956, 3.309, 8.984], [5.403, 8.129, 10.137], [2.943, 6.838, 10.122], [3.326, 5.054, 6.688], [0.78, 8.574, 2.068], [4.233, 6.733, 2.199], [8.224, 9.648, 8.885], [6.039, 4.767, 0.482], [1.251, 9.526, 4.503], [8.677, 1.12, 6.577], [4.926, 0.756, 8.188], [0.941, 0.479, 6.996], [3.828, 1.105, 3.273], [1.437, 0.812, 1.023], [1.53, 6.72, 7.806], [9.154, 3.946, 4.177], [7.649, 3.191, 2.011], [4.568, 1.361, 0.366], [0.85, 5.163, 5.758], [3.546, 3.442, 4.616], [2.322, 2.975, 2.33], [5.826, 10.295, 2.614], [4.425, 8.573, 4.093], [1.418, 8.866, 9.548], [9.969, 7.514, 4.233], [2.18, 7.149, 3.876], [9.667, 4.826, 9.183], [8.277, 6.822, 8.135], [8.093, 9.322, 3.85], [5.018, 3.321, 2.447], [8.541, 8.938, 6.154], [3.639, 8.208, 8.069], [3.373, 9.277, 1.255], [6.151, 0.085, 5.51], [0.866, 3.293, 0.238], [5.247, 6.027, 8.574], [10.133, 2.305, 2.39], [10.031, 2.232, 8.531], [8.257, 0.124, 1.052], [1.511, 4.069, 8.149]], "Si": [[2.272, 7.663, 8.921], [5.082, 7.64, 8.644], [8.515, 5.245, 8.122], [7.831, 0.331, 9.939], [4.262, 4.62, 5.476], [0.957, 8.205, 3.61], [6.324, 4.181, 1.96], [8.779, 2.773, 3.106], [9.96, 4.147, 5.588], [5.26, 1.761, 9.364], [10.138, 1.577, 7.03], [1.78, 5.273, 7.103], [8.547, 8.026, 4.762], [0.331, 3.593, 9.147], [1.105, 2.294, 1.48], [3.681, 2.761, 3.149], [5.823, 4.656, 9.256], [3.785, 7.195, 3.647]]}}, "run_times": ["a learned potential's quench at 7 K/ps in LAMMPS, 4 melts to a run, 4 runs (399 atoms): 2,968 to 4,269 s each on 4 vCPUs (AMD EPYC, Intel Xeon).", "a learned potential's quench of 6 small cells in LAMMPS (79 atoms): 224 s on 4 vCPUs (AMD EPYC).", "r²SCAN relaxation, 6 runs (76 to 84 atoms): 34 to 65 s each on 16 vCPUs (AMD EPYC, Intel Xeon).", "r²SCAN single point, 6 runs (76 to 84 atoms): 4 to 8 s each on 16 vCPUs (AMD EPYC).", "HSE06 single point, 6 runs (76 to 84 atoms): 15 to 19 s each on 16 vCPUs (AMD EPYC)."]}